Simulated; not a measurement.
{"formula": "Y10Si3Se7", "space_group": "C2/m", "property": "orbital make-up of the electronic states", "method": {"name": "r²SCAN, with Löwdin's projections of the states", "program": "our DFT code", "known_error": "In our tests on 61 crystals, our DFT code and VASP agreed within 0.05 eV on a centre and 1 point on a share nine times in ten, but another choice of orbitals often changes a share by 10 to 60% of itself, and typically moves a centre by 0.1 eV, or by 0.3 for an early metal's d and 0.7 for a metal's p."}, "notes": ["Our DFT code projects the states on free atoms' orbitals, made orthogonal by Löwdin's method, and our own script averages over energy, so counts and shares are approximate.", "A shell's centre is the mean energy of the middle 80% of its filled states, over all its element's atoms, and its marks are the means around their 10% and 90% points. Its count includes its share of the bonds, so a formally empty shell has one too.", "Energies are from the Fermi level, and states are counted down to −17 eV. A shell may have gaps between its marks, so its centre is a mean and needn't be a level. Weight in a distant band can pull a mark far out, and the centre too.", "Densities of states are of both spins, and are converged to about 5%, except beside narrow peaks and in dips. Those at the Fermi level are averaged over about 0.1 eV, so beside a steep edge they take in its tail.", "The rest of the states lies in shells that aren't named, such as most elements' outer s, or in no orbital, as between the atoms. Most metals' empty p shells aren't projected on, so their neighbours' counts and shares take in part of that weight.", "The d shell of Y is wide enough to take in part of the neighbours' states, so its weight in the filled states and at the Fermi level can be too high.", "These states are calculated without spin–orbit coupling, which would split Se 4p."], "values": {"filled_shells": {"Y 4d": {"electrons_per_atom": 2.1, "centre_eV": null, "lower_mark_eV": null, "upper_mark_eV": -0.6}, "Si 3p": {"electrons_per_atom": 3.3, "centre_eV": -2.08, "lower_mark_eV": -3.4, "upper_mark_eV": -1.4}, "Se 4p": {"electrons_per_atom": 4.6, "centre_eV": -4.85, "lower_mark_eV": -5.8, "upper_mark_eV": -3.8}}, "states_at_the_fermi_level_per_eV_per_atom": 0.33, "mean_states_per_eV_per_atom_in_ranges_from_the_fermi_level": {"−1.5 to 0 eV": 0.19, "−0.3 to 0 eV": 0.27, "0 to 0.3 eV": 0.35, "0 to 1.5 eV": 0.51}, "shares_at_the_fermi_level_percent": {"Y 4d": 81, "Se 4p": 7, "Si 3p": 6, "the rest": 6}, "states_at_the_fermi_level_per_eV_per_atom_of_its_element": {"Y 4d": 0.53, "Si 3p": 0.14, "Se 4p": 0.061}}, "structure": {"cell": {"a": 7.1, "b": 20.472, "c": 7.131, "beta": 109.69}, "sites": [["Y", "4i", 0.2418, 0, 0.7613], ["Y", "8j", 0.2503, 0.0996, 0.2494], ["Y", "8j", 0.2498, 0.2033, 0.735], ["Si", "2a", 0, 0, 0], ["Si", "4h", 0, 0.3023, 0.5], ["Se", "2d", 0, 0.5, 0.5], ["Se", "4g", 0, 0.2002, 0], ["Se", "4g", 0, 0.3989, 0], ["Se", "4h", 0, 0.0988, 0.5]], "relaxed_in": "r²SCAN", "starting_structure": "a guess, made by putting other elements into another crystal's structure, and relaxing or resizing it with learned potentials"}, "ground_state": {"method": "r²SCAN", "program": "our DFT code", "energy_above_hull_meV_per_atom": 0, "magnetic_order": "none"}, "notes_on_the_results": {"notes": ["Part of Y 4d lies far down, among the s bands, which pull its lower mark down to −9.2 eV, and can pull its centre too, which comes out at −3.47 eV, so neither is given as a value.", "Within 1.5 eV of the Fermi level the density of states, per eV and atom and averaged over about 0.1 eV, is highest (0.73) at the upper end of that range. Within 1.5 eV of the Fermi level it is lowest (0.083) at −1.15 eV."]}, "run_times": {"this_property": ["Our DFT code, r²SCAN single point with density of states (20 atoms, 6×6×6 k-mesh, 1,210-point k-mesh for the density of states): 3.0 min on 16 vCPUs (AMD EPYC)."]}}